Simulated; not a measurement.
{"subject": "Segregation of H to the Σ9 (114)[1-10] symmetric tilt boundary of Cu (fcc)", "series": ["Guests at the Σ9 (114)[1-10] symmetric tilt boundary of Cu (fcc), in which the guest changes", "H at the grain boundaries of Cu (fcc), in which the boundary changes", "H at the Σ9 (114)[1-10] symmetric tilt boundary of fcc metals, in which the host changes"], "method": "Plane-wave PAW r²SCAN, at a cutoff of 510 eV, with no spin–orbit coupling, zero-point energy or entropy. The periodic cell has 216 sites and one guest for every 1.08 nm² of the boundary, 10.1 Å from its images. Its size is fixed, and its second boundary, whose atoms are held, is 11.5 Å away. The learned potential PET-MAD proposed forms at the boundary from 66 starts. r²SCAN relaxed 10 of those forms, mostly the likeliest to be lowest. The perfect crystal, in a cell of 108 sites, was searched likewise. The starts had the guest both on sites and in holes, and an atom that it replaces goes to the perfect crystal. A guest beside a vacancy wasn't tried, and a large one may lie lower there. Relaxations ran to 0.015 eV/Å, looser than the program's default, on 4 k-points with a Gaussian smearing of 0.25 eV. Each energy is a single point on 24 k-points, at a smearing of 0.15 eV, with a search for lower electronic states, extrapolated to no smearing. In those the program solves a few k-points and interpolates to the rest, which isn't its default, and the search's trials take a coarser mesh. The other cells' meshes are about as dense. The other methods are such single points on r²SCAN's lowest structures, scaled to their own volume of Cu: PBEsol (480 eV, lengths × 0.9964) and RPBE (480 eV, lengths × 1.0269). Neighbours are an element's atoms up to 1.25 times as far as its nearest. A segregation energy is a form's energy less that of the guest's lowest form in the perfect crystal, so a negative one means that the boundary binds it. Whether the guest would dissolve or precipitate isn't tested.", "known_errors": "In our tests on 14 cases in metals, twice the area moved the lowest segregation energy by 0.04 eV on average (6% of the mean size, and at most 0.20 eV), and the change in the work of separation by 0.05 eV on average (5% of the mean size, and at most 0.39 eV). Harder searches on other potentials found a form over 0.05 eV lower, in the bulk or at the boundary, in none of 40 random cases, and on the faces in 1 of 40.", "lab_check": "This sort missed its lab check, of segregation energies in metals. Differences between guests' enthalpies in one metal were off by 0.43 eV, or 139% of their measured size. The median of three of our higher-energy boundaries stood for a polycrystal. Ours is the lowest site's energy at 0 K, while a measurement is made hot, and averages over many sites.", "clean_boundary": {"method": "r²SCAN", "crystal": "fcc", "sigma": 9, "disorientation_deg": 38.94, "energy_J_m2": 0.664, "excess_volume_A": 0.12, "work_of_separation_J_m2": 3.12, "roomiest_hole_radius_A": 1.9, "roomiest_hole_radius_in_the_bulk_A": 1.79, "repeat_in_coincidence_cells": 1, "found_by": "A search of 12,279 trials on interatomic potentials, ranked by the learned PET-MAD, varied the grains' slide, the boundary's number of atoms and its repeat, at the crystal's composition. r²SCAN relaxed the lowest candidates, and this is the lowest of those that ended soundly, or the simplest that ties with it."}, "in_the_perfect_crystal": [{"form": "interstitial", "r²SCAN": {"nearest_site_of_the_clean_cell_A": 1.79, "guest_to_neighbours_A": {"Cu": [1.83, 1.83, 1.83, 1.83, 1.83, 1.83]}, "guest_Voronoi_volume_A3": 6.1, "largest_move_of_the_host_A": 0.04, "guest_Bader_charge_e": -0.28}}, {"form": "interstitial", "r²SCAN": {"nearest_site_of_the_clean_cell_A": 1.55, "guest_to_neighbours_A": {"Cu": [1.64, 1.64, 1.64, 1.64]}, "guest_Voronoi_volume_A3": 7.0, "largest_move_of_the_host_A": 0.09, "guest_Bader_charge_e": -0.3, "above_the_lowest_eV": 0.21}}], "at_the_boundary": [{"form": "interstitial, 1.8 Å from the plane", "such_places_per_nm2": 7.37, "r²SCAN": {"nearest_site_of_the_clean_cell_A": 1.78, "guest_to_neighbours_A": {"Cu": [1.84, 1.84, 1.85, 1.85, 1.89, 1.89]}, "guest_Voronoi_volume_A3": 6.5, "largest_move_of_the_host_A": 0.06, "guest_Bader_charge_e": -0.29, "segregation_energy_eV": -0.11}}, {"form": "interstitial, 2.6 Å from the plane", "such_places_per_nm2": 7.37, "r²SCAN": {"nearest_site_of_the_clean_cell_A": 1.78, "guest_to_neighbours_A": {"Cu": [1.84, 1.84, 1.87, 1.88, 1.88, 1.88]}, "guest_Voronoi_volume_A3": 6.5, "largest_move_of_the_host_A": 0.07, "guest_Bader_charge_e": -0.28, "segregation_energy_eV": -0.11}}, {"form": "interstitial, 0.8 Å from the plane", "such_places_per_nm2": 7.37, "r²SCAN": {"nearest_site_of_the_clean_cell_A": 1.73, "guest_to_neighbours_A": {"Cu": [1.79, 1.85, 1.86, 1.86, 1.92, 1.92]}, "guest_Voronoi_volume_A3": 6.6, "largest_move_of_the_host_A": 0.08, "guest_Bader_charge_e": -0.28, "segregation_energy_eV": -0.06}}, {"form": "interstitial, 2.9 Å from the plane", "such_places_per_nm2": 7.37, "r²SCAN": {"nearest_site_of_the_clean_cell_A": 1.56, "guest_to_neighbours_A": {"Cu": [1.68, 1.68, 1.69, 1.69]}, "guest_Voronoi_volume_A3": 7.5, "largest_move_of_the_host_A": 0.13, "guest_Bader_charge_e": -0.31, "segregation_energy_eV": -0.04}}, {"form": "interstitial, 1.3 Å from the plane", "such_places_per_nm2": 7.37, "r²SCAN": {"nearest_site_of_the_clean_cell_A": 1.71, "guest_to_neighbours_A": {"Cu": [1.74, 1.79, 1.79, 1.8, 1.8]}, "guest_Voronoi_volume_A3": 6.7, "largest_move_of_the_host_A": 0.05, "guest_Bader_charge_e": -0.26, "segregation_energy_eV": 0.02}}, {"form": "interstitial, 2.6 Å from the plane", "such_places_per_nm2": 7.37, "r²SCAN": {"nearest_site_of_the_clean_cell_A": 1.5, "guest_to_neighbours_A": {"Cu": [1.66, 1.69, 1.69, 1.7]}, "guest_Voronoi_volume_A3": 7.4, "largest_move_of_the_host_A": 0.16, "guest_Bader_charge_e": -0.3, "segregation_energy_eV": 0.02}}], "lowest_form": {"segregation_energy_eV": {"r²SCAN": -0.11, "PBEsol": -0.11, "RPBE": -0.08}, "agreement": "The methods agree on the sign. In r²SCAN, PBEsol and RPBE the boundary binds the guest. They span 0.03 eV, or 27% of the largest."}, "cohesion": {"method": "The cell is parted at the weakest cut that was found for the clean boundary (others may be as weak) by 13 Å of vacuum, with a dipole correction, and relaxed. The change in the work of separation is the guest's energy on the faces less that in its lowest form at the boundary (Rice and Wang's measure), so a positive one strengthens it and a negative one embrittles it. This is ideal brittle parting, with no plasticity, and it matters only as far as the guest gathers there. r²SCAN relaxed 8 of the potential's forms on the faces.", "lab_check": "This sort passed its lab check, of the sign of a guest's effect on cohesion in metals. Most of those measurements are loose, and the size of the change is unchecked.", "with_the_guest_in_its_lowest_form_on_or_just_under_either_face": {"form": "added, 0.8 Å beyond the outermost plane of a face", "r²SCAN": {"guest_to_neighbours_A": {"Cu": [1.72, 1.72, 1.75]}, "largest_move_of_the_host_A": 0.06, "guest_Bader_charge_e": -0.32, "change_in_work_function_eV": 0.01, "segregation_energy_eV": -0.77}, "change_in_work_of_separation_eV_per_guest": {"r²SCAN": -0.66, "PBEsol": -0.56, "RPBE": -0.56}, "at_this_coverage": {"r²SCAN": {"J_m2": -0.1, "percent_of_the_clean_work": -3.1}}, "agreement": "The methods agree on the sign. In r²SCAN, PBEsol and RPBE it lowers the work of separation of the boundary. They span 0.10 eV, or 15% of the largest."}, "with_the_guest_left_where_that_cut_finds_it": "the same form"}, "structure": {"about": "The lowest form at the boundary, relaxed in r²SCAN, in Å, from the guest outwards. The boundary is normal to z.", "cell": [[10.113, 0.0, 0.0], [5.057, 10.727, 0.0], [0.0, 0.0, 22.992]], "atoms": "H 0.00 0.00 0.00; Cu 1.29 -1.30 -0.18; Cu -1.29 -1.30 -0.18; Cu 0.00 -0.02 1.85; Cu 0.00 0.50 -1.78; Cu 1.28 1.36 0.26; Cu -1.28 1.36 0.26; Cu 0.00 -1.82 -2.49; Cu 2.54 -0.03 1.82; Cu -2.54 -0.03 1.82; Cu 2.54 0.49 -1.76; Cu -2.55 0.49 -1.76; Cu 0.00 2.93 -1.20; Cu 1.27 -2.06 2.44; Cu -1.27 -2.06 2.44; Cu 0.00 -3.38 0.83; Cu 0.00 3.32 1.24; Cu 1.26 2.01 2.86; Cu -1.27 2.01 2.86; Cu 2.52 -1.81 -2.47; Cu -2.53 -1.80 -2.47; Cu 3.79 -1.25 -0.18; Cu -3.80 -1.25 -0.17; Cu 3.79 1.35 0.25; Cu -3.79 1.35 0.25; Cu 2.53 2.92 -1.19; Cu -2.53 2.92 -1.19; Cu 1.26 -3.61 -1.32; Cu -1.26 -3.61 -1.32; Cu 1.26 2.22 -3.21; Cu -1.27 2.22 -3.21; Cu 1.26 -0.09 -3.92; Cu -1.27 -0.09 -3.92; Cu 1.27 -0.16 3.99; Cu -1.27 -0.16 3.99; Cu -2.53 -3.36 0.82; Cu 2.53 -3.36 0.82; Cu 2.53 3.31 1.23; Cu -2.53 3.31 1.23; Cu -3.79 -2.05 2.44; Cu 3.79 -2.05 2.44; Cu 3.79 2.01 2.86; Cu -3.80 2.01 2.86; Cu 0.00 5.21 -0.31; Cu 0.00 -4.02 3.42; Cu 0.00 1.76 5.00; Cu 1.26 -2.40 -4.62; Cu -1.27 -2.40 -4.62; Cu 5.06 0.49 -1.75; Cu -5.06 -0.03 1.81; Cu -3.79 -3.60 -1.32; Cu 0.00 -4.19 -3.42; Cu 1.26 4.70 -2.39; Cu -1.27 4.70 -2.39; Cu 3.79 2.22 -3.22; Cu -3.80 2.22 -3.22; Cu 3.79 -0.09 -3.92; Cu -3.80 -0.09 -3.92; Cu 3.79 -0.16 3.99; Cu -3.80 -0.16 3.99; Cu 1.26 -2.45 4.87; Cu -1.27 -2.45 4.87; Cu -0.01 1.63 -5.36; Cu 0.00 4.11 3.85; Cu 1.26 5.33 1.87; Cu -1.27 5.33 1.87; Cu 2.52 5.20 -0.31; Cu -2.53 5.20 -0.31; Cu 2.53 -4.02 3.42; Cu -2.53 -4.02 3.42; Cu 2.53 1.76 5.00; Cu -2.53 1.76 5.00; Cu -5.06 -1.80 -2.47; Cu 5.05 2.91 -1.19; Cu -0.01 4.00 -4.41; Cu 2.52 -4.18 -3.41; Cu -2.53 -4.18 -3.41; Cu 0.00 -0.67 6.07; Cu -0.01 -0.67 -6.09; Cu -5.06 -3.35 0.82; Cu 2.52 1.63 -5.36; Cu -2.54 1.63 -5.36; Cu 5.05 3.30 1.23; Cu 2.52 4.10 3.85; Cu -2.53 4.10 3.85; Cu 3.79 -2.40 -4.62; Cu -3.80 -2.40 -4.62; Cu 2.52 4.00 -4.41; Cu -2.53 4.00 -4.41; Cu 3.79 4.69 -2.39; Cu 2.52 -0.67 6.07; Cu -2.53 -0.67 6.07; Cu 2.52 -0.67 -6.09; Cu -2.54 -0.67 -6.09; Cu 3.79 -2.45 4.87; Cu -3.79 -2.45 4.87; Cu 3.79 5.32 1.88; Cu 1.26 3.56 6.14; Cu -1.27 3.56 6.14; Cu 5.05 5.19 -0.31; Cu 1.26 1.18 7.09; Cu -1.27 1.18 7.09; Cu -5.06 -4.01 3.42; Cu 5.05 1.76 5.00; Cu -0.01 -3.10 -6.64; Cu -5.06 -4.18 -3.41; Cu 1.26 -4.88 5.42; Cu -6.32 -3.60 -1.32; Cu -1.27 -4.88 5.42; Cu 1.26 -4.87 -5.44; Cu -1.27 -4.87 -5.44; Cu 1.26 3.43 -6.50; Cu -1.27 3.43 -6.50; Cu 5.05 1.63 -5.36; Cu 5.05 4.10 3.86; Cu 0.00 -3.15 6.88; Cu 2.52 -3.10 -6.64; Cu -2.54 -3.10 -6.64; Cu 5.05 4.00 -4.42; Cu 1.25 1.08 -7.65; Cu -1.27 1.08 -7.65; Cu -5.06 -0.67 6.07; Cu -5.07 -0.67 -6.09; Cu 2.53 -3.14 6.88; Cu -2.53 -3.14 6.88; Cu 3.79 3.56 6.15; Cu 3.79 1.18 7.09; Cu -3.80 1.18 7.09; Cu -3.80 -4.88 5.42; Cu 6.32 4.69 -2.39; Cu -3.80 -4.87 -5.44; Cu 3.78 3.43 -6.50; Cu 1.26 -1.37 8.09; Cu -1.27 -1.37 8.09; Cu 1.25 -1.53 -8.08; Cu -1.28 -1.53 -8.08; Cu 6.32 5.32 1.88; Cu 3.78 1.08 -7.65; Cu -3.80 1.08 -7.65; Cu -0.01 2.96 8.29; Cu -5.07 -3.10 -6.63; Cu 3.79 -1.37 8.09; Cu -3.80 -1.37 8.09; Cu 3.78 -1.53 -8.08; Cu -3.80 -1.53 -8.08; Cu -5.06 -3.14 6.88; Cu -0.01 0.49 9.11; Cu 2.52 2.96 8.29; Cu -2.54 2.96 8.29; Cu -0.01 3.18 -8.64; Cu -0.01 5.34 -7.52; Cu -0.01 5.27 7.59; Cu 2.52 0.49 9.11; Cu -2.54 0.49 9.11; Cu 6.32 3.56 6.15; Cu 2.52 3.18 -8.64; Cu -2.54 3.18 -8.64; Cu 2.52 5.34 -7.52; Cu -2.54 5.34 -7.52; Cu 2.52 5.27 7.59; Cu -2.53 5.27 7.59; Cu -0.01 -0.15 -9.62; Cu -6.32 -4.88 5.42; Cu -6.33 -4.87 -5.44; Cu 6.31 3.43 -6.50; Cu -0.01 -3.49 -9.06; Cu 1.26 -3.74 9.03; Cu -1.27 -3.74 9.03; Cu 2.52 -0.15 -9.62; Cu -2.54 -0.15 -9.62; Cu 2.52 -3.49 -9.06; Cu -2.54 -3.49 -9.06; Cu 5.05 2.96 8.29; Cu -0.01 -1.94 10.17; Cu 5.05 0.49 9.11; Cu -3.80 -3.74 9.03; Cu 5.05 3.18 -8.64; Cu 1.25 1.87 -10.26; Cu -1.28 1.87 -10.26; Cu 5.05 5.34 -7.52; Cu 5.05 5.27 7.59; Cu 1.25 2.26 10.31; Cu -1.28 2.26 10.31; Cu 2.52 -1.94 10.17; Cu -2.54 -1.94 10.18; Cu -5.07 -0.15 -9.62; Cu 1.25 4.70 9.76; Cu -1.27 4.70 9.76; Cu -5.07 -3.49 -9.06; Cu 1.25 -2.19 -10.68; Cu -1.28 -2.19 -10.68; Cu 1.25 5.22 -9.70; Cu -1.27 5.22 -9.70; Cu 3.78 1.87 -10.26; Cu -3.80 1.87 -10.26; Cu 3.78 2.26 10.31; Cu -3.80 2.26 10.31; Cu 1.25 -0.02 11.19; Cu -1.27 -0.02 11.19; Cu 3.78 4.70 9.76; Cu -5.07 -1.94 10.17; Cu 3.78 -2.19 -10.68; Cu -3.80 -2.19 -10.68; Cu -6.33 -3.74 9.03; Cu 3.78 5.22 -9.70; Cu 3.78 -0.02 11.19; Cu -3.80 -0.02 11.19; Cu -0.01 3.83 -11.25; Cu -0.01 -4.29 11.32; Cu 2.52 3.83 -11.25; Cu -2.54 3.83 -11.25; Cu 2.52 -4.29 11.32; Cu -2.54 -4.29 11.32; Cu 6.31 4.70 9.76; Cu 6.31 5.22 -9.70; Cu 5.05 3.83 -11.25; Cu -5.07 -4.29 11.32"}, "run_times": ["relaxations with the learned potential PET-MAD, which propose the guest's sites, 4 runs (108 to 216 atoms): 102 to 419 s each on 16 vCPUs (AMD EPYC).", "r²SCAN relaxation, 4 runs (108 to 109 atoms): 88 to 108 s each on 8 vCPUs (AMD EPYC).", "r²SCAN single point, with a search for lower electronic states, in the DFT code, 3 runs (108 to 216 atoms): 36 to 87 s each on one H200.", "r²SCAN single point, with a search for lower electronic states, in the DFT code, 2 runs (109 atoms): 390 to 593 s each on 16 vCPUs (AMD EPYC, Intel Xeon).", "PBEsol stresses of the perfect crystal, for its lattice, in the DFT code (1 atoms): 4 s on 16 vCPUs (AMD EPYC).", "PBEsol single point, with a search for lower electronic states, in the DFT code, 2 runs (108 to 109 atoms): 22 s each on one H200.", "RPBE stresses of the perfect crystal, for its lattice, in the DFT code (1 atoms): 5 s on 16 vCPUs (AMD EPYC).", "RPBE single point, with a search for lower electronic states, in the DFT code (109 atoms): 28 s on one H200.", "RPBE single point, with a search for lower electronic states, in the DFT code, 4 runs (108 to 217 atoms): 30 to 69 s each on one H100.", "r²SCAN relaxation, 12 runs (216 to 217 atoms): 255 to 811 s each on 16 vCPUs (AMD EPYC, Intel Xeon).", "r²SCAN single point, with a search for lower electronic states, in the DFT code, 6 runs (217 atoms): 994 to 1,505 s each on 32 vCPUs (AMD EPYC, Intel Xeon).", "PBEsol single point, with a search for lower electronic states, in the DFT code (217 atoms): 760 s on 32 vCPUs (Intel Xeon).", "PBEsol single point, with a search for lower electronic states, in the DFT code, 3 runs (216 to 217 atoms): 40 to 60 s each on one H100.", "RPBE single point, with a search for lower electronic states, in the DFT code (217 atoms): 936 s on 32 vCPUs (Intel Xeon).", "r²SCAN relaxation (216 atoms): 18 s on one H200.", "r²SCAN relaxation, 6 runs (217 atoms): 207 to 546 s each on 32 vCPUs (AMD EPYC, Intel Xeon).", "r²SCAN relaxation, 3 runs (216 to 217 atoms): 17 to 20 s each on one H100.", "r²SCAN single point, with a search for lower electronic states, in the DFT code, 2 runs (217 atoms): 91 s each on one H100."]}